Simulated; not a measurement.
{"formula": "V12Pt3Ga", "space_group": "Pmmm", "property": "magnetic ground state among collinear orders", "method": {"name": "r²SCAN", "program": "dft", "known_error": "On metals of V to Ni other than oxides and halides in our tests, it told rightly whether a magnet has a net moment or is an antiferromagnet in 82 of 96, made strong magnets' net moments 14% too large on average, and gave moments to 13 of 22 that have no magnetic order. Its competing phases and elements may have used any of our builds. Put on one zero, their energies agreed within 0.13 meV per atom in nine of ten, but about one magnetic run in fifty ended in another state."}, "notes": ["The moments are spins alone, and a site's is that within a sphere whose radius is about 0.4 of its atom's shortest bond.", "A label such as V1 counts that element's sites, in the structure's order.", "The values with spin–orbit coupling rest on a further run, with no atom moved and the spins started along c. All the others leave it out.", "Plain r²SCAN's moments in the antiferromagnetic metals that we tested were about right where the measured ones are large, but 1 to 2 μB too high where those are about 2 μB or less. Plain r²SCAN also gives moments, small or large, to many metals that have no magnetic order."], "caution": "Some of these results are doubtful; see the notes after them.", "values": {"magnetic_order": "antiferromagnetic", "kind_of_order_is_decided_in_this_method": true, "net_moment_μB_per_formula_unit": 0.0, "site_moments_μB": {"V1": [0.22, -0.22], "V2": [0.72, -0.72], "V3": [0.48, -0.48], "V4": [0.58, -0.58], "V5": [0.62, -0.62, 0.45, -0.45]}, "with_spin_orbit": {"sizes_of_spin_moments_μB": {"V": {"from": 0.21, "to": 0.69}}}, "without_it_on_the_same_k_points": {"sizes_of_spin_moments_μB": {"V": {"from": 0.22, "to": 0.72}}}, "list_of_orders": [{"order": "the ground state's order (spins opposed in all of the V3–V3 pairs at 2.33 Å, all of the V2–V2 pairs at 2.38 Å, all of the V5–V5 pairs at 2.39 Å and none at 4.73 Å)", "energy_meV_per_magnetic_atom": -3.2}, {"order": "spins opposed in all of the V2–V2 pairs at 2.38 Å, all of the V5–V5 pairs at 2.39 Å and none at 4.73 Å (0.2 to 0.6 μB on only 2/3 of the V)", "energy_meV_per_magnetic_atom": -2.9}, {"order": "spins opposed in all of the V3–V3 pairs at 2.33 Å and all of the V2–V2 pairs at 2.38 Å (0.2 to 0.7 μB on only 2/3 of the V)", "energy_meV_per_magnetic_atom": -2.5}, {"order": "no moments", "energy_meV_per_magnetic_atom": 0}]}, "structure": {"cell": {"a": 4.78, "b": 4.788, "c": 9.581}, "sites": [["V", "2i", 0.2506, 0, 0], ["V", "2j", 0.25, 0, 0.5], ["V", "2r", 0, 0.5, 0.122], ["V", "2r", 0, 0.5, 0.371], ["V", "4v", 0.5, 0.2493, 0.2519], ["Pt", "1f", 0.5, 0.5, 0], ["Pt", "2q", 0, 0, 0.2484], ["Ga", "1h", 0.5, 0.5, 0.5]], "relaxed_in": "r²SCAN", "starting_structure": "a guess, made by putting other elements into another crystal's structure, and relaxing or resizing it with learned potentials"}, "ground_state": {"method": "r²SCAN", "program": "dft", "energy_above_hull_meV_per_atom": 0}, "notes_on_the_results": {"notes": ["By their coarse meshes of k-points, the list's energies can be several meV off.", "Spins are opposed in all of the V3–V3 pairs at 2.34 Å and in all of the V3–V4 pairs at 2.39 Å. The spins form alternating (112) layers, 1.4 Å apart. DFT often gives a metal weak moments that the real one lacks, so this one's may not be real.", "This is the lowest state found from 42 collinear starts. The list's distances and energies, per magnetic atom, are from rougher runs with fewer k-points, on the structure relaxed from parallel spins. With the two compared states relaxed and with the full k-points, this state lies 4.2 meV per magnetic atom below the state without moments. The list leaves out further states, from −2.4 up. The atoms that count as magnetic here are 5/6 of the V.", "In its magnetic order, a distortion shifts atoms by up to 0.01 Å, which is averaged out in the structure that is given."]}}